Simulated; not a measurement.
{"series": "Defects between the sites in zinc-blende GaP, at the charge -1", "what_changes": "the guest", "about": "These values are gathered from the members' own records, and the series may have further members that aren't given here. A pair of members is compared in the methods that have both. The methods disagree on it if two put it in opposite orders, each by more than any stated margin, and it's otherwise too close to tell if one is within that margin. Signs are counted likewise. A percentage is null where the mean size is within the margin. Agreement between methods doesn't show that they're right.", "quantities": [{"quantity": "the relaxation volume with the Fermi level tied to the valence band's edge, in Å³", "methods_and_checks": ["Plane-wave PAW DFT, from supercells' stresses, with each method on its own lattice. Against measurements, and as a share of their mean size, HSE06 missed the volumes of 12 dopants in Si, Ge, GaAs and diamond by 20% on average, the pressure shifts of 16 levels in Si, Ge, GaAs and InP by 19%, and the traceless dipoles of 6 defects in Si and diamond by 26%, with every clear sign right. Most of those levels' shifts are largely the band's own. No other host was checked, and so no oxide or nitride."], "members": [{"member": "an interstitial H", "HSE06": 2.3, "DD-r²SCAN": 2.5, "r²SCAN": 2.3}, {"member": "an interstitial P", "HSE06": 22.0, "DD-r²SCAN": 22.7, "r²SCAN": 22.8}], "agreement": {"margin": 0.7, "all methods": {"on_each_member's_sign": {"agree": 2, "disagree": 0}, "on_each_pair's_order": {"agree": 1, "disagree": 0}}, "DD-r²SCAN against HSE06": {"on_each_member's_sign": {"agree": 2, "disagree": 0}, "on_each_pair's_order": {"agree": 1, "disagree": 0}, "mean_difference": 0.45, "mean_absolute_difference_as_percent_of_the_mean_size": 3.7, "mean_absolute_difference_in_changes_between_members_as_percent_of_their_mean_size": 2.5}, "r²SCAN against HSE06": {"on_each_member's_sign": {"agree": 2, "disagree": 0}, "on_each_pair's_order": {"agree": 1, "disagree": 0}, "mean_difference": 0.4, "mean_absolute_difference_as_percent_of_the_mean_size": 3.3, "mean_absolute_difference_in_changes_between_members_as_percent_of_their_mean_size": 4.1}}}]}